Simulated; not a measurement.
{"formula": "Hf2S3", "space_group": "R-3", "property": "Bader charges", "method": {"name": "r²SCAN, with Bader's analysis of the density", "program": "our DFT code", "known_error": "In our tests on over 100 crystals, our DFT code's and VASP's mean charges of an element differed by 0.01 e in the median, and by about 0.3 e at most, in perchlorates, where our DFT code's match a calculation with all the electrons."}, "notes": ["Sites are numbered by element in the order of the structure's list, and are given only where an element's atoms differ by 0.05 e or more.", "A Bader charge is not an oxidation state: in a salt it's usually smaller, and in an alloy it also counts how the atoms share the space.", "Our own script averages the atoms' charges, and gives any maximum of the density on a bond between two like atoms of a non-metal or metalloid to those atoms.", "Electrons between the atoms, as in an electride, count as an atom's unless the density has a maximum there.", "The values leave out spin–orbit coupling."], "caution": "The crystal's structure or ground state is in some doubt; see the notes after the results.", "structure": {"cell": {"a": 6.194, "c": 18.308}, "sites": [["Hf", "3a", 0, 0, 0], ["Hf", "3b", 0, 0, 0.5], ["Hf", "6c", 0, 0, 0.1685], ["S", "18f", 0.0025, 0.3375, 0.2506]], "relaxed_in": "r²SCAN", "starting_structure": "a guess, made by putting other elements into another crystal's structure, and relaxing or resizing it with learned potentials"}, "values": {"mean_charges_e": {"Hf": 1.94, "S": -1.29}, "charges_of_unlike_sites_e": {"Hf1": 1.95, "Hf2": 1.99, "Hf3": 1.91}, "mean_basin_volumes_Å3": {"Hf": 13.0, "S": 25.2}}, "ground_state": {"method": "r²SCAN", "program": "our DFT code", "energy_above_hull_meV_per_atom": 43, "magnetic_order": "none"}, "notes_on_the_results": {"notes": ["The remaining notes are on the crystal's structure and ground state.", "Another structure of this formula, one built by analogy with a form of Hf₂Se₃, in space group Cc, lies 40 meV per atom below the crystal."]}, "run_times": {"this_property": ["Our DFT code, r²SCAN single point with Bader charges (10 atoms, 448 k-points): 9 s on 16 vCPUs (AMD EPYC)."]}}